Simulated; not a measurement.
{"formula": "FrY2F7", "space_group": "Cmmm", "property": "Bader charges", "method": {"name": "r²SCAN, with Bader's analysis of the density", "program": "our DFT code", "known_error": "In our tests on over 100 crystals, our DFT code's and VASP's mean charges of an element differed by 0.01 e in the median, and by about 0.3 e at most, in perchlorates, where our DFT code's match a calculation with all the electrons."}, "notes": ["A Bader charge is not an oxidation state: in a salt it's usually smaller, and in an alloy it also counts how the atoms share the space.", "Our own script averages the atoms' charges, and gives any maximum of the density on a bond between two like atoms of a non-metal or metalloid to those atoms.", "The values leave out spin–orbit coupling.", "The remaining notes are on the crystal's structure and ground state.", "Nearly all the compounds of Fr from which the hull is built are copies of like elements' compounds, so a missing competing phase is likelier than usual.", "The gap of a halide in r²SCAN is typically 25 to 35% too narrow, by our tests.", "With spin–orbit coupling a gap in r²SCAN is usually too narrow, so it needn't be nearer the real one than the gap without."], "values": {"mean_charges_e": {"Fr": 0.95, "Y": 2.41, "F": -0.82}, "mean_basin_volumes_Å3": {"Fr": 39.0, "Y": 12.1, "F": 16.4}}, "structure": {"cell": {"a": 6.999, "b": 11.664, "c": 4.405}, "sites": [["Fr", "2a", 0, 0, 0], ["Y", "4j", 0, 0.3093, 0.5], ["F", "2c", 0.5, 0, 0.5], ["F", "4i", 0, 0.3018, 0], ["F", "8q", 0.1887, 0.1505, 0.5]], "relaxed_in": "r²SCAN", "starting_structure": "a guess, made by putting other elements into another crystal's structure, with its cell estimated from like compounds, by learned potentials and a fit to DFT's volumes"}, "ground_state": {"method": "r²SCAN", "program": "our DFT code", "energy_above_hull_meV_per_atom": 0, "magnetic_order": "none"}, "run_times": {"this_property": ["Our DFT code, r²SCAN single point with Bader charges (10 atoms, 224 k-points): 34 s on 4 vCPUs (Intel Xeon)."]}}